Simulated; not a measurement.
{"series": "A free film of cubic (fluorite, Fm-3m) CeO2 with (100) faces, 6 layers of cations thick, at its crystal's own lattice, with n × (HF taken up) on each face of the cell", "what_changes": "the number n", "about": "These values are gathered from the members' own records, and the series may have further members that aren't given here. A pair of members is compared in the methods that have both. The methods disagree on it if two put it in opposite orders, each by more than any stated margin, and it's otherwise too close to tell if one is within that margin. Signs are counted likewise. A percentage is null where the mean size is within the margin. Agreement between methods doesn't show that they're right.", "quantities": [{"quantity": "the mean surface energy of its two faces, against free HF at 0 K, in J/m²", "methods_and_checks": ["Single points, in VASP unless another code is named, on r²SCAN+rVV10 structures that the learned potential PET-MAD searched, at 0 K with static nuclei. One-shot HSE06 is HSE06's energy and levels on r²SCAN+rVV10's orbitals, without self-consistency. It hasn't been checked against measurements. A search with twice the effort, from another seed, found a lower form, by over 0.02 J/m², in 3 of 34 films with an ending or moved ions that keep their phase. The largest gain was 0.09 J/m², or 8% of their mean surface energy. The records give the forms so found, but a film with no such start may have missed as much."], "members": [{"member": "n = 1", "r²SCAN+rVV10": 0.625, "r²SCAN": 0.456, "PBEsol": 0.479, "LDA": 0.517, "one-shot HSE06": 0.415, "HSE06": 0.43}, {"member": "n = 3", "note": "Some of its molecules are on no cation, and its levels depend on how those are turned, so they aren't compared.", "r²SCAN+rVV10": -1.156, "r²SCAN": -1.224, "PBEsol": -1.086, "LDA": -1.354, "one-shot HSE06": -1.097, "HSE06": -1.103}], "agreement": {"margin": 0.02, "all methods": {"on_each_member's_sign": {"agree": 2, "disagree": 0}, "on_each_pair's_order": {"agree": 1, "disagree": 0}}, "r²SCAN against r²SCAN+rVV10": {"on_each_member's_sign": {"agree": 2, "disagree": 0}, "on_each_pair's_order": {"agree": 1, "disagree": 0}, "mean_difference": -0.119, "mean_absolute_difference_as_percent_of_the_mean_size": 13.3, "mean_absolute_difference_in_changes_between_members_as_percent_of_their_mean_size": 5.7}, "PBEsol against r²SCAN+rVV10": {"on_each_member's_sign": {"agree": 2, "disagree": 0}, "on_each_pair's_order": {"agree": 1, "disagree": 0}, "mean_difference": -0.038, "mean_absolute_difference_as_percent_of_the_mean_size": 12.1, "mean_absolute_difference_in_changes_between_members_as_percent_of_their_mean_size": 12.1}, "LDA against r²SCAN+rVV10": {"on_each_member's_sign": {"agree": 2, "disagree": 0}, "on_each_pair's_order": {"agree": 1, "disagree": 0}, "mean_difference": -0.153, "mean_absolute_difference_as_percent_of_the_mean_size": 17.2, "mean_absolute_difference_in_changes_between_members_as_percent_of_their_mean_size": 5.1}, "one-shot HSE06 against r²SCAN+rVV10": {"on_each_member's_sign": {"agree": 2, "disagree": 0}, "on_each_pair's_order": {"agree": 1, "disagree": 0}, "mean_difference": -0.0755, "mean_absolute_difference_as_percent_of_the_mean_size": 15.1, "mean_absolute_difference_in_changes_between_members_as_percent_of_their_mean_size": 15.1}, "HSE06 against r²SCAN+rVV10": {"on_each_member's_sign": {"agree": 2, "disagree": 0}, "on_each_pair's_order": {"agree": 1, "disagree": 0}, "mean_difference": -0.071, "mean_absolute_difference_as_percent_of_the_mean_size": 13.9, "mean_absolute_difference_in_changes_between_members_as_percent_of_their_mean_size": 13.9}}}, {"quantity": "the film's energy over the compound's usual crystal, against free HF at 0 K, in meV per cation", "methods_and_checks": ["Single points, in VASP unless another code is named, on r²SCAN+rVV10 structures that the learned potential PET-MAD searched, at 0 K with static nuclei. One-shot HSE06 is HSE06's energy and levels on r²SCAN+rVV10's orbitals, without self-consistency. It hasn't been checked against measurements. A search with twice the effort, from another seed, found a lower form, by over 0.02 J/m², in 3 of 34 films with an ending or moved ions that keep their phase. The largest gain was 0.09 J/m², or 8% of their mean surface energy. The records give the forms so found, but a film with no such start may have missed as much."], "members": [{"member": "n = 1", "r²SCAN+rVV10": 191.3, "r²SCAN": 139.6, "PBEsol": 146.6, "LDA": 158.5, "one-shot HSE06": 127.2, "HSE06": 131.8}, {"member": "n = 3", "note": "Some of its molecules are on no cation, and its levels depend on how those are turned, so they aren't compared.", "r²SCAN+rVV10": -354.3, "r²SCAN": -375.1, "PBEsol": -332.8, "LDA": -414.9, "one-shot HSE06": -336.0, "HSE06": -337.8}], "agreement": {"margin": 3.0, "all methods": {"on_each_member's_sign": {"agree": 2, "disagree": 0}, "on_each_pair's_order": {"agree": 1, "disagree": 0}}, "r²SCAN against r²SCAN+rVV10": {"on_each_member's_sign": {"agree": 2, "disagree": 0}, "on_each_pair's_order": {"agree": 1, "disagree": 0}, "mean_difference": -36.3, "mean_absolute_difference_as_percent_of_the_mean_size": 13.3, "mean_absolute_difference_in_changes_between_members_as_percent_of_their_mean_size": 5.7}, "PBEsol against r²SCAN+rVV10": {"on_each_member's_sign": {"agree": 2, "disagree": 0}, "on_each_pair's_order": {"agree": 1, "disagree": 0}, "mean_difference": -11.6, "mean_absolute_difference_as_percent_of_the_mean_size": 12.1, "mean_absolute_difference_in_changes_between_members_as_percent_of_their_mean_size": 12.1}, "LDA against r²SCAN+rVV10": {"on_each_member's_sign": {"agree": 2, "disagree": 0}, "on_each_pair's_order": {"agree": 1, "disagree": 0}, "mean_difference": -46.7, "mean_absolute_difference_as_percent_of_the_mean_size": 17.1, "mean_absolute_difference_in_changes_between_members_as_percent_of_their_mean_size": 5.1}, "one-shot HSE06 against r²SCAN+rVV10": {"on_each_member's_sign": {"agree": 2, "disagree": 0}, "on_each_pair's_order": {"agree": 1, "disagree": 0}, "mean_difference": -22.9, "mean_absolute_difference_as_percent_of_the_mean_size": 15.1, "mean_absolute_difference_in_changes_between_members_as_percent_of_their_mean_size": 15.1}, "HSE06 against r²SCAN+rVV10": {"on_each_member's_sign": {"agree": 2, "disagree": 0}, "on_each_pair's_order": {"agree": 1, "disagree": 0}, "mean_difference": -21.5, "mean_absolute_difference_as_percent_of_the_mean_size": 13.9, "mean_absolute_difference_in_changes_between_members_as_percent_of_their_mean_size": 13.9}}}, {"quantity": "the energy of the change from the bare film, against free HF at 0 K, in eV for each (HF taken up)", "methods_and_checks": ["Single points, in VASP unless another code is named, on r²SCAN+rVV10 structures that the learned potential PET-MAD searched, at 0 K with static nuclei. One-shot HSE06 is HSE06's energy and levels on r²SCAN+rVV10's orbitals, without self-consistency. It hasn't been checked against measurements. A search with twice the effort, from another seed, found a lower form, by over 0.02 J/m², in 3 of 34 films with an ending or moved ions that keep their phase. The largest gain was 0.09 J/m², or 8% of their mean surface energy. The records give the forms so found, but a film with no such start may have missed as much."], "members": [{"member": "n = 1", "r²SCAN+rVV10": -2.38, "r²SCAN": -2.239, "PBEsol": -2.132, "LDA": -2.565, "one-shot HSE06": -2.012, "HSE06": -2.026}, {"member": "n = 3", "note": "Some of its molecules are on no cation, and its levels depend on how those are turned, so they aren't compared.", "r²SCAN+rVV10": -1.884, "r²SCAN": -1.775, "PBEsol": -1.67, "LDA": -2.002, "one-shot HSE06": -1.597, "HSE06": -1.615}], "agreement": {"margin": 0.03, "all methods": {"on_each_member's_sign": {"agree": 2, "disagree": 0}, "on_each_pair's_order": {"agree": 1, "disagree": 0}}, "r²SCAN against r²SCAN+rVV10": {"on_each_member's_sign": {"agree": 2, "disagree": 0}, "on_each_pair's_order": {"agree": 1, "disagree": 0}, "mean_difference": 0.125, "mean_absolute_difference_as_percent_of_the_mean_size": 5.9, "mean_absolute_difference_in_changes_between_members_as_percent_of_their_mean_size": 6.5}, "PBEsol against r²SCAN+rVV10": {"on_each_member's_sign": {"agree": 2, "disagree": 0}, "on_each_pair's_order": {"agree": 1, "disagree": 0}, "mean_difference": 0.231, "mean_absolute_difference_as_percent_of_the_mean_size": 10.8, "mean_absolute_difference_in_changes_between_members_as_percent_of_their_mean_size": 6.9}, "LDA against r²SCAN+rVV10": {"on_each_member's_sign": {"agree": 2, "disagree": 0}, "on_each_pair's_order": {"agree": 1, "disagree": 0}, "mean_difference": -0.151, "mean_absolute_difference_as_percent_of_the_mean_size": 7.1, "mean_absolute_difference_in_changes_between_members_as_percent_of_their_mean_size": 13.5}, "one-shot HSE06 against r²SCAN+rVV10": {"on_each_member's_sign": {"agree": 2, "disagree": 0}, "on_each_pair's_order": {"agree": 1, "disagree": 0}, "mean_difference": 0.327, "mean_absolute_difference_as_percent_of_the_mean_size": 15.4, "mean_absolute_difference_in_changes_between_members_as_percent_of_their_mean_size": 16.3}, "HSE06 against r²SCAN+rVV10": {"on_each_member's_sign": {"agree": 2, "disagree": 0}, "on_each_pair's_order": {"agree": 1, "disagree": 0}, "mean_difference": 0.311, "mean_absolute_difference_as_percent_of_the_mean_size": 14.6, "mean_absolute_difference_in_changes_between_members_as_percent_of_their_mean_size": 17.1}}}, {"quantity": "the mean surface stress, in N/m", "methods_and_checks": ["Single points, in VASP unless another code is named, on r²SCAN+rVV10 structures that the learned potential PET-MAD searched, at 0 K with static nuclei. One-shot HSE06 is HSE06's energy and levels on r²SCAN+rVV10's orbitals, without self-consistency. It hasn't been checked against measurements. A search with twice the effort, from another seed, found a lower form, by over 0.02 J/m², in 3 of 34 films with an ending or moved ions that keep their phase. The largest gain was 0.09 J/m², or 8% of their mean surface energy. The records give the forms so found, but a film with no such start may have missed as much."], "members": [{"member": "n = 1", "r²SCAN+rVV10": -0.12}, {"member": "n = 3", "note": "Some of its molecules are on no cation, and its levels depend on how those are turned, so they aren't compared.", "r²SCAN+rVV10": 0.08}]}]}